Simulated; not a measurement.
{"property": "local vibrational modes of a defect", "host": "zinc-blende InP", "formula": "InP", "defect": "an interstitial P", "symbol": "P_i", "charge": "+3", "space_group_of_the_host": "F-43m", "series": ["Local modes of an interstitial atom in zinc-blende InP", "Local modes of P_i in zinc-blende InP, by charge", "Local modes of P_i(+3) across hosts"], "method": "Every value is calculated by DFT, and not measured, in the plane-wave PAW program VASP 6.6.1, and is in the meta-GGA r²SCAN unless it's under another method's name. The cell has 64 sites, on the lattice of r²SCAN in our DFT code, with a shifted 2×2×2 k-mesh, a cutoff of 500 eV and the PAW files In_d and P_GW. Its charge has a uniform background, and its forces no correction for that. Each run began with a rough one in PBEsol, from neutral atoms, whose mismatch in charge can set off a BRMIX warning there. The form and spin that it starts from were the lowest at this charge in HSE06, in a search of many sites, shapes and spins in our DFT code, in which this charge is stable for some Fermi levels. That leaves out states whose carrier spreads into the host's bands. Such a search misses a lower form in about 4% of cases. r²SCAN relaxed that start, and moved the light atom (P#1) by ±0.02 Å along three axes. The other force constants began as the perfect supercell's in r²SCAN, with guessed springs for new bonds. Those that a local mode needs were then calculated, by further moves along it, until at least 95% of it lay along calculated moves. That analysis is by our own code. To compare methods, the GGAs PBEsol and RPBE were each set to relax the defect in that cell, and to move it there along the highest of those modes, up to three (only the highest of a degenerate set), allowing for a small change in their shape. All keep that one lattice. Each method's own would change its values. There is no dispersion term, spin–orbit coupling, temperature or zero-point expansion of the lattice.", "lab_check": "For modes of heavier atoms, r²SCAN passed a check against 45 measured lines in semiconductors, with none in an oxide. It found no mode for one. Its harmonic values of the rest were 2.0% off on average and 9% at worst, and its changes between defects in one host were 8% off, with the right sign in 269 of the 270 that were over 3%. HSE06 was about 2% off, and PBEsol and RPBE 3 to 4% too low. Over both H and heavier atoms, 45 isotope shifts were 4.6% off. Most of the measured lines were read in abstracts, reviews and tables, and no mode in a gap of the host's bands was among them.", "known_error": "No larger cell was tried in this host. In silicon, a cell of this size with this k-mesh mostly gave wavenumbers up to 3% lower than one of 216 sites, and another structure for H beside Pt or Ag. Harder PAW files at 950 eV changed 115 defects' modes by 0.5% on average and 7% at most. Moving every atom changed three defects' by at most 0.2%. A mode near a band's edge can count as local in one cell and not in another, and one can be missed if it's weakly localised, above all in a gap, or if it lies mostly on a displaced neighbour. Under 1,000 cm⁻¹ HSE06's values, which come from its forces, are now and then rough. ", "definitions": "A local mode here lies outside the perfect crystal's phonon bands (over 1% above their top, or in a gap and 2.5% clear of them), and has at least 30% of its kinetic energy on the light atoms and their neighbours. The defect's other atoms may have modes of their own, which are given apart, and only where they were calculated and lie over 2% above the bands. The point group is that of the atoms within about 3 Å of the defect, to 0.05 Å. Modes that it makes degenerate are given as one, at their mean, since the cell's shape and its k-points can split them, and can lower the point group too. Wavenumbers are harmonic unless they're called anharmonic, and are for each element's commonest isotope. Whether a mode shows in infrared absorption or Raman scattering isn't calculated. A light atom's force constants and own wavenumbers are with every other atom held, along its three principal axes, and aren't lines of a spectrum. Its quartiles are those of the wavenumbers among which its kinetic energy along that axis is shared once all atoms move. Inside the host's bands these are rough, since they rest mostly on the perfect crystal's force constants, and are no sharp lines. A small v is a vacancy.", "notes": ["In the search this charge was stable over less than 0.15 eV of Fermi levels in HSE06 and not stable in r²SCAN, so it may not occur in equilibrium.", "It may have further local modes, whose calculation didn't settle.", "In a cell of 64 sites with one k-point its structure, its electrons or its highest mode changed, so the methods aren't compared there, and HSE06 wasn't run.", "Its values may then still depend on the cell's size and the k-points."], "structure_in_r²SCAN": {"shape": "One P lies between the sites, with 4 P at 2.37 to 2.38 Å.", "point_group": "Td", "atoms_Å": {"P#1": "0.000 0.000 0.000", "P#2": "1.370 -1.366 1.366", "P#3": "-1.377 1.376 1.371", "P#4": "-1.377 -1.371 -1.376", "P#5": "1.372 1.378 -1.377"}, "largest_force_left_eV/Å": 0.008}, "electrons_in_r²SCAN": {"net_spin_μB": 0, "least_gap_within_one_spin_at_the_k_point_eV": 1.22, "energies_of_other_net_spins_above_it_unrelaxed_eV": {"2 μB": 1.2}}, "top_of_the_host's_phonon_bands_in_r²SCAN": "341 cm⁻¹, from the force constants of a perfect cell of 216 sites. Those lack the long-range field of the longest longitudinal optical waves, which may lie higher, or in a gap. Without that field a gap among the optical bands can also close, and a mode in it then isn't listed.", "local_modes": [{"r²SCAN_wavenumber_cm⁻¹": 262, "degeneracy": 3, "split_in_this_cell_into_cm⁻¹": [264, 260, 260], "lies": "in the gap between the host's phonon bands, from 179 to 295 cm⁻¹", "shares_of_its_kinetic_energy": {"P#1": 0.4, "P#5": 0.12, "P#2": 0.08, "P#3": 0.07, "P#4": 0.06}, "by_method_cm⁻¹": {"r²SCAN": 264, "PBEsol": 268, "RPBE": 266}, "methods'_range_as_%_of_their_mean": 1.2}, {"r²SCAN_wavenumber_cm⁻¹": 245, "degeneracy": 1, "lies": "in the gap between the host's phonon bands, from 179 to 295 cm⁻¹", "motion": "It's mostly a motion of other atoms, with under a tenth of its kinetic energy on P#1.", "shares_of_its_kinetic_energy": {"P#5": 0.26, "P#3": 0.24, "P#4": 0.24, "P#2": 0.21}, "moves_for_a_longest_of_1": {"P#1": "0.08 -0.12 0.13", "P#2": "0.50 -0.51 0.55", "P#3": "-0.59 0.53 0.55", "P#4": "-0.57 -0.56 -0.53", "P#5": "0.63 0.55 -0.54"}, "changes_of_bonds_with_those_moves": {"P#1–P#2": 0.71, "P#1–P#4": 1.01, "P#1–P#3": 1.01, "P#1–P#5": 1.09}, "by_method_cm⁻¹": {"r²SCAN": 245, "PBEsol": 240, "RPBE": 250}, "methods'_range_as_%_of_their_mean": 4.4}], "light_atoms_in_r²SCAN": [{"atom": "P#1", "neighbours_Å": {"P#2": 2.368, "P#4": 2.381, "P#3": 2.381, "P#5": 2.382}, "principal_axes": [{"axis": "-0.59 0.55 -0.60", "force_constant_eV/Å²": 6.88, "own_wavenumber_cm⁻¹": 246, "quartiles_cm⁻¹": [190, 260, 260]}, {"axis": "0.11 0.78 0.61", "force_constant_eV/Å²": 6.73, "own_wavenumber_cm⁻¹": 243, "quartiles_cm⁻¹": [190, 260, 260]}, {"axis": "0.80 0.30 -0.52", "force_constant_eV/Å²": 6.69, "own_wavenumber_cm⁻¹": 242, "quartiles_cm⁻¹": [190, 260, 260]}]}], "bonds_by_method_Å": {"mean from P#1 to P#2, P#4, P#3 and P#5": {"r²SCAN": 2.378, "PBEsol": 2.38, "RPBE": 2.389}}, "host_crystal": {"primitive_cell_Å": ["2.9534 -2.9534 0.0000", "-2.9534 0.0000 -2.9533", "2.9534 2.9534 0.0000"], "supercell_matrices": {"64 sites": [[-2, -4, -2], [-2, 0, 2], [-2, 0, -2]]}}, "run_times": ["r²SCAN relaxation, force constants and local modes, in VASP, in the small cell, on a 2×2×2 k-mesh (65 atoms): 10,660 s on 32 vCPUs (AMD EPYC).", "r²SCAN relaxation and displacements, in VASP, in the small cell (65 atoms): 1,199 s on 16 vCPUs (AMD EPYC).", "PBEsol relaxation and displacements, in VASP, in the small cell, on a 2×2×2 k-mesh (65 atoms): 1,006 s on 32 vCPUs (AMD EPYC).", "RPBE relaxation and displacements, in VASP, in the small cell, on a 2×2×2 k-mesh (65 atoms): 1,029 s on 32 vCPUs (Intel Xeon).", "r²SCAN single point at another spin, in VASP, in the small cell, on a 2×2×2 k-mesh (65 atoms): 449 s on 32 vCPUs (AMD EPYC)."]}